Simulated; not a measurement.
{"property": "segregation of a dopant, solute or vacancy to a planar fault", "host": "Si", "host_structure": "hexagonal-diamond", "fault": "I3 (T2) stacking fault on (0 0 0 1)", "guest": "S on a site of Si, neutral", "series": ["Guests on sites of Si at the I3 (T2) stacking fault on (0 0 0 1) in hexagonal-diamond Si"], "definition": "A segregation energy is that of the cell with the guest at a site, less that with it at the reference, 14.6 Å from the fault's middle. A negative one means that the fault binds the guest. The record is for this charge alone, which needn't be the stable one.", "method": "r²SCAN in VASP 6.6.1, with plane waves and PAW, in a fixed periodic cell of 240 sites, in which the faults lie 32 Å apart and the guest 13.3 Å from its images. The learned potential PET-MAD, which knows no charge, relaxed 24 starts, with the guest or its neighbours pushed off each site. r²SCAN relaxed every atom, from each ideal site, and from six pushes of the guest or a neighbour, shaken and without symmetry. It took the PAW files Si and S, and our own optimiser moved the atoms. Any Bader charges are critic2's, on VASP's grid, and any moments are within the PAW spheres. The plane waves had a cutoff of 350 eV, with Gaussian smearing of 0.01 eV, and energies are taken to zero width. The k-mesh was 2×2×1, shifted off Γ. Each final structure was run with and without spin, unless it had closed shells and a gap of over 0.4 eV, and the lower state kept. HSE06 and PBEsol repeated the main sites as single points on r²SCAN's structures, at 350 and 350 eV. The structures were scaled by 0.999 for PBEsol, which brings the pure host to that functional's own volume. HSE06 began from r²SCAN's spin, at the one k-point (¼, ¼, ¼) and with a coarser grid for the orbitals, and its energies add r²SCAN's change from those to its own mesh and grid. There is no spin–orbit coupling, and no vibration or temperature. Neighbours are listed out to 2.87 Å, or to 1.22 times the nearest one's distance if that is more. The clean fault's and the perfect crystal's values are from smaller cells, with their own meshes and cutoffs.", "known_errors": "No segregation energy has been checked against a measurement. Wider or longer cells moved ten guests' energies by 0.003 eV (3%) on average, and at most by 0.019. A search with about three times the starts, and harder shakes, changed one of 32 cases drawn at random by over 0.01 eV: an interstitial H, by 0.08. None of those guests had a lone pair. Any checks and tests that are quoted were made in another program, our DFT code, on like cells. On 33 cases in semiconductors, the two programs' segregation energies differed on average by 0.005 eV (2%) in r²SCAN and 0.004 (2%) in HSE06, and at most by 0.04 of 1.5 eV.", "segregation_energy_on_the_site_nearest_the_fault's_middle_eV": {"r2SCAN": 0.107, "HSE06": 0.118, "PBEsol": 0.09}, "agreement": "The methods agree on the sign. They span 0.028, or 27% of their mean size.", "lowest_site_near_the_fault": {"height_ang": -1.98, "segregation_energy_eV": {"r2SCAN": -0.015, "HSE06": -0.008, "PBEsol": -0.017}}, "sites": [{"height_ang": -1.19, "segregation_energy_eV": {"r2SCAN": 0.107, "HSE06": 0.118, "PBEsol": 0.09}, "r2SCAN": {"without_the_guest": {"stacking": "hexagonal", "neighbours_ang": "3 Si at 2.349, 1 Si at 2.372"}, "neighbours_ang": "1 Si at 2.434, 2 Si at 2.444, 1 Si at 2.490", "move_off_the_site_ang": 0.01, "bader_charge_e": -1.1, "gap_on_a_mesh_that_misses_the_band_edges_eV": 0.28}}, {"height_ang": -1.98, "segregation_energy_eV": {"r2SCAN": -0.015, "HSE06": -0.008, "PBEsol": -0.017}, "r2SCAN": {"without_the_guest": {"stacking": "cubic", "neighbours_ang": "4 Si at 2.350"}, "neighbours_ang": "1 Si at 2.397, 1 Si at 2.462, 2 Si at 2.471", "move_off_the_site_ang": 0.02, "bader_charge_e": -1.1, "gap_on_a_mesh_that_misses_the_band_edges_eV": 0.37}}, {"height_ang": -4.33, "segregation_energy_eV": {"r2SCAN": 0.016}, "r2SCAN": {"without_the_guest": {"stacking": "cubic", "neighbours_ang": "4 Si at 2.350"}, "neighbours_ang": "1 Si at 2.404, 1 Si at 2.459, 2 Si at 2.471", "move_off_the_site_ang": 0.01, "bader_charge_e": -1.1, "gap_on_a_mesh_that_misses_the_band_edges_eV": 0.32}}, {"height_ang": -5.13, "segregation_energy_eV": {"r2SCAN": 0.174}, "r2SCAN": {"without_the_guest": {"stacking": "hexagonal", "neighbours_ang": "3 Si at 2.349, 1 Si at 2.371"}, "neighbours_ang": "2 Si at 2.446, 2 Si at 2.461", "move_off_the_site_ang": 0.0, "bader_charge_e": -1.0, "gap_on_a_mesh_that_misses_the_band_edges_eV": 0.2}}, {"height_ang": -13.83, "segregation_energy_eV": {"r2SCAN": 0.007}, "r2SCAN": {"without_the_guest": {"stacking": "hexagonal", "neighbours_ang": "3 Si at 2.351, 1 Si at 2.369"}, "neighbours_ang": "1 Si at 2.432, 1 Si at 2.454, 2 Si at 2.466", "move_off_the_site_ang": 0.01, "bader_charge_e": -1.0, "gap_on_a_mesh_that_misses_the_band_edges_eV": 0.3}}, {"height_ang": 14.63, "role": "the reference", "stands_at_eV": 0.0, "r2SCAN": {"without_the_guest": {"stacking": "hexagonal", "neighbours_ang": "3 Si at 2.351, 1 Si at 2.369"}, "neighbours_ang": "1 Si at 2.434, 1 Si at 2.455, 2 Si at 2.463", "move_off_the_site_ang": 0.01, "bader_charge_e": -1.0, "gap_on_a_mesh_that_misses_the_band_edges_eV": 0.32}}], "change_in_the_fault's_energy_for_each_percent_of_those_sites_mJ_per_m2": {"about": "It's an estimate for dilute guests spread at random, with no segregation. One part sums the energies on the 8 atomic planes of Si nearest the fault, and is uncertain by about 0.7, from the reference alone. The other is from the fault's own stress, as each per cent changes the lattice by +0.003%, taken as alike along all axes.", "r2SCAN": 7.1, "its_parts": {"from_the_sites": 7.1, "from_the_lattice": 0.0}}, "relaxation_volume_at_the_reference_from_the_cell's_pressure_r2SCAN_ang3": 0.2, "clean_fault_r2SCAN": {"energy_mJ_per_m2": -84.4, "expansion_along_the_normal_ang": -0.052, "volume_for_each_site_ang3": 20.08}, "perfect_crystal_r2SCAN": {"space_group": "P6_3/mmc (194)", "unstrained_cell_to_which_the_indices_refer": {"a_ang": 3.829, "b_ang": 3.829, "c_ang": 6.337, "alpha": 90.0, "beta": 90.0, "gamma": 120.0}, "bulk_modulus_at_fixed_shape_and_sites_GPa": 97, "unstrained_gap_on_its_own_denser_mesh_eV": 0.62}, "structures_r2SCAN": {"about": "The atoms are those nearest the guest, in Å from it, with z along the fault's normal.", "cell_ang": [[11.487, -6.632, 0.0], [0.0, 13.264, 0.0], [0.0, 0.0, 31.632]], "at_a_height_of_-1.19_ang": ["S 0.000 0.000 0.000", "Si -1.991 -1.150 -0.799", "Si -0.004 2.308 -0.803", "Si 1.997 -1.158 -0.803", "Si -0.003 -0.002 2.490", "Si -1.906 -1.101 -3.138", "Si 1.930 3.312 0.021", "Si 3.833 0.015 0.021", "Si -1.902 -3.328 0.022", "Si -3.833 0.016 0.022", "Si -0.001 2.205 -3.140", "Si 1.910 -1.103 -3.140", "Si -1.932 3.316 0.021", "Si 1.906 -3.332 0.021", "Si 0.000 2.226 3.159", "Si 1.928 -1.114 3.159", "Si -1.931 -1.115 3.163"], "at_the_reference": ["S 0.000 0.000 0.000", "Si -0.002 -0.001 2.434", "Si -2.004 -1.156 -0.821", "Si 2.009 -1.162 -0.824", "Si -0.002 2.322 -0.824", "Si -1.906 -3.330 0.004", "Si -3.837 0.015 0.004", "Si 3.838 0.015 0.003", "Si 1.931 3.317 0.003", "Si 1.909 -3.333 0.002", "Si -1.932 3.321 0.002", "Si 1.925 -1.111 3.142", "Si 0.000 2.223 3.142", "Si -1.927 -1.112 3.144", "Si -1.919 -1.107 -3.166", "Si 1.923 -1.108 -3.167", "Si 0.001 2.221 -3.168", "Si 0.002 0.002 -3.958"]}, "run_times": ["r²SCAN relaxation of the perfect crystal, in VASP (4 atoms): 144 s on 16 vCPUs (AMD EPYC).", "r²SCAN relaxation of a fault, with single points of it and of the perfect crystal, in VASP (20 atoms): 182 s on 32 vCPUs (AMD EPYC).", "a search of a guest's sites and forms on the learned potential PET-MAD (240 atoms): 144 s on 16 vCPUs (AMD EPYC).", "r²SCAN runs of the wide cell without a guest, in VASP, 2 runs (240 atoms): 545 to 2,358 s each on 32 vCPUs (AMD EPYC).", "r²SCAN relaxation and single point of a guest at one site, in VASP, 42 runs (240 atoms): 1,866 to 6,780 s each on 32 vCPUs (AMD EPYC, Intel Xeon).", "HSE06 single points on r²SCAN's structures, in VASP, 3 runs (240 atoms): 1,854 to 2,402 s each on 32 vCPUs (AMD EPYC).", "PBEsol search for the perfect crystal's volume, in VASP (4 atoms): 27 s on 16 vCPUs (AMD EPYC).", "PBEsol single points on r²SCAN's structures, in VASP, 3 runs (240 atoms): 1,144 to 2,035 s each on 32 vCPUs (AMD EPYC, Intel Xeon)."]}